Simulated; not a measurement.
{"property": "nucleation of a metal on a surface: a small cluster", "metal": "Co", "atoms": 2, "substrate": "Si(111), with one H on each top Si atom", "series": ["Co clusters on Si(111), with one H on each top Si atom, by the number of atoms", "Clusters of 2 atoms on Si(111), with one H on each top Si atom, by the metal", "Clusters of 2 Co atoms, by the substrate"], "slab": "The slab was cut from the bulk crystal, with 3 bilayers and an H-capped back. The lowest bilayer and its H are held. Its cell has 72 atoms.", "method": "Plane-wave PAW DFT, with a dipole correction, a 2×2 k-mesh and 0.03 eV of Gaussian smearing, from which the energies are extrapolated to none. r²SCAN+rVV10 (cutoff 510 eV) chose the structures. PBEsol (510 eV) and rev-vdW-DF2 (510 eV) relaxed those again wherever they give a value, with no wider search. All are on r²SCAN+rVV10's lattice. HSE06+D3(BJ) (510 eV) gives single points on r²SCAN+rVV10's structures. In the DFT code each final energy had a search for lower electronic states with collinear spins, which doesn't try every magnetic order. There is no spin–orbit, zero-point or thermal term, and no vibrations were calculated. The free atom is in each method's lowest state, which needn't be the real atom's.", "search": "The learned potentials PET-MAD-S v1.6.0 and PET-OMat-S v1.0.0 (with D3) and a third one relaxed 486 random, grown and altered starts, some of them as deep as the lone adatom, and any that split or came within 4.3 Å of its periodic image was dropped. r²SCAN+rVV10 at 450 eV on a 1×1 k-mesh shifted off Γ began to relax 12 of their low structures, and went on with 6, of which 3 had the full settings. A potential also chose some of the relaxations' steps, but every structure here ends on DFT's own forces (at most 0.06 eV/Å, or 0.08 in the other relaxed methods).", "definitions": "On the learned potentials most of this metal's clusters break bonds of this surface, so flat and heaped ones aren't compared. The energies are of the lowest structure that was met by relaxing clusters onto the surface, and include any reaction, so the binding against free atoms is only a lower bound. A positive binding is a gain.", "known_errors": "This method missed our own marks against measurements. In r²SCAN+rVV10, dimers' binding on metals had a median error of 47% (0.09 eV; always guessing the measured median gives 34%), too strong in 6 of 14, with the right sign in 10 of 11 changes over 0.1 eV. Lone atoms' binding, nearly all on metals, had a median error of 26% (0.53 eV; always guessing the measured median gives 15%), too strong in 21 of 26, with the right sign in 48 of 62 changes over 0.1 eV. Whether the flat cluster of six is the lower gave the observed wetting in 50 of 59 pairs, and wrongly said 'wets' in 9 and 'does not wet' in 0, while guessing that metals alone are wetted gets 50. No nitride, silica or passivated face was among these. A search of twice the effort from another seed, on 5 random pairs of this sort, ended over 0.1 eV lower for 3 of 10 structures and as much higher for 1 (by at most 0.6 eV, or 4% of that one's binding against free atoms).", "doubts": ["Some of these results are doubtful; see the notes after them."], "energies_eV": {"binding per atom, against lone adatoms": {"r²SCAN+rVV10": 0.19, "PBEsol": 0.22, "rev-vdW-DF2": 0.26, "HSE06+D3(BJ)": 0.1}, "energy per atom over the bulk metal": {"r²SCAN+rVV10": 1.46, "PBEsol": 0.97, "rev-vdW-DF2": 1.33}, "binding per atom, against free atoms": {"r²SCAN+rVV10": 3.43, "PBEsol": 4.85, "rev-vdW-DF2": 3.84, "HSE06+D3(BJ)": 2.3}}, "agreement_on_the_sign": {"binding per atom, against lone adatoms": "all 4 methods agree"}, "structures_in_r²SCAN+rVV10": {"surface_cell_ang": [[11.53, 0.0], [-5.77, 9.99]], "lowest": {"shape": "a line", "raised_atoms": 0, "distances_between_neighbours_ang": [2.63], "each_atom's_nearest_in_the_slab_ang": ["Si 2.40, Si 2.42, Si 2.42, Si 2.43, Si 2.65, Si 2.69", "Si 2.27, Si 2.27, Si 2.30, Si 2.33, Si 2.42, Si 2.42"], "heights_over_the_clean_slab's_highest_atom_but_H_ang": [-1.5, -2.95], "largest_move_of_a_slab_atom_but_H_ang": 0.1, "bader_charge_e": -0.1, "atoms'_Hirshfeld_moments_muB": [1.5, 0.2], "moment_of_the_cell_muB": 2.0, "highest_filled_and_lowest_empty_level_on_the_mesh_from_the_vacuum_eV": [-4.27, -3.87], "binding_within_the_cluster_lifted_off_and_frozen_eV": 1.6, "binding_of_that_frozen_cluster_to_the_slab_eV": 5.27, "distance_to_its_periodic_image_ang": 9.8, "atoms_from_its_middle_ang": ["Co 0.95 -0.55 0.73", "Co -0.95 0.55 -0.73"], "nearest_slab_atoms_ang": ["Si 0.98 1.74 -0.82", "Si -1.01 -1.71 -0.82", "Si -2.94 1.70 -0.87", "Si 0.89 -0.51 -1.69", "Si 2.93 -1.69 1.44", "Si -0.99 2.77 -1.68", "Si -2.89 -0.53 -1.68", "Si -1.01 -1.73 1.53", "Si 0.99 1.74 1.53", "Si -0.95 0.55 2.21", "Si 0.98 -2.78 2.24", "Si 2.89 0.54 2.24", "Si 2.84 -1.64 -0.91", "Si -2.88 1.67 1.48"]}}, "states_in_HSE06+D3(BJ)": {"lowest": {"moment_of_the_cell_muB": 2.0, "highest_filled_and_lowest_empty_level_on_the_mesh_from_the_vacuum_eV": [-4.43, -3.43]}, "clean slab": {"band_edges_from_the_vacuum_on_a_3x3_mesh_through_Gamma_eV": [-5.15, -3.44]}}, "lone_adatom": {"binding_against_the_free_atom_eV": {"r²SCAN+rVV10": 3.24, "PBEsol": 4.63, "rev-vdW-DF2": 3.57, "HSE06+D3(BJ)": 2.2}, "in_r²SCAN+rVV10": {"each_atom's_nearest_in_the_slab_ang": ["Si 2.36, Si 2.39, Si 2.40, Si 2.42, Si 2.61, Si 2.62"], "heights_over_the_clean_slab's_highest_atom_but_H_ang": [-1.49], "largest_move_of_a_slab_atom_but_H_ang": 0.08, "atoms'_Hirshfeld_moments_muB": [1.0], "moment_of_the_cell_muB": 1.0, "highest_filled_and_lowest_empty_level_on_the_mesh_from_the_vacuum_eV": [-4.12, -3.76]}}, "free_atom's_unpaired_electrons": {"r²SCAN+rVV10": 3.0, "PBEsol": 3.0, "rev-vdW-DF2": 3.0, "HSE06+D3(BJ)": 3.0}, "bulk_metal_cohesive_energy_eV": {"r²SCAN+rVV10": 4.89, "PBEsol": 5.82, "rev-vdW-DF2": 5.17}, "fcc_Co_over_the_hcp_that_is_the_reference_eV": {"r²SCAN+rVV10": -0.04, "PBEsol": 0.02, "rev-vdW-DF2": 0.02}, "clean_slab_in_r²SCAN+rVV10": {"band_edges_from_the_vacuum_on_a_3x3_mesh_through_Gamma_eV": [-4.92, -3.63]}, "notes_on_the_results": {"doubts": ["The lone adatom lies 1.5 Å below the slab's highest atom but H, and so in the surface or a hollow of it.", "An atom of the lowest cluster lies 3.0 Å below the slab's highest atom but H, and so in the surface or a hollow of it.", "The cluster that the energies use lies wholly beneath the slab's top layer, so they say nothing of how the metal binds to this surface or wets it.", "On the learned potentials, bonds of the slab parted under 94% of the clusters of four that were let down on it. Such structures are many, so a lower one may well have been missed, for the lone adatom too."]}, "run_times": ["relaxations with a learned potential, and not DFT, 3 runs (73 to 74 atoms): 5 to 7 s each on one shared H100.", "search for a cluster's structures on the learned potential PET-MAD-S v1.6.0, 2 runs (73 to 74 atoms): 156 to 686 s each on 8 vCPUs (AMD EPYC, Intel Xeon).", "search for a cluster's structures on the learned potential PET-OMat-S v1.0.0, 2 runs (73 to 74 atoms): 142 to 566 s each on 8 vCPUs (AMD EPYC).", "r²SCAN+rVV10 points of a first look at a cluster, in the DFT code, 9 runs (73 to 74 atoms): 62 to 123 s each on 8 vCPUs (AMD EPYC).", "r²SCAN+rVV10 points of a first look at a cluster (first steps chosen on PET-MAD-S v1.6.0, corrected to them), in the DFT code, 6 runs (73 to 74 atoms): 82 to 169 s each on 8 vCPUs (AMD EPYC, Intel Xeon).", "r²SCAN+rVV10 points of a first look at a cluster (first steps chosen on PET-OMat-S v1.0.0, corrected to them), in the DFT code, 5 runs (73 to 74 atoms): 69 to 250 s each on 8 vCPUs (AMD EPYC, Intel Xeon).", "r²SCAN+rVV10 points that relax a cluster (first steps chosen on PET-MAD-S v1.6.0, corrected to them), in the DFT code, 2 runs (74 atoms): 74 to 159 s each on 8 vCPUs (AMD EPYC).", "r²SCAN+rVV10 points that relax a cluster, in the DFT code, 4 runs (73 to 74 atoms): 34 to 110 s each on 8 vCPUs (AMD EPYC).", "r²SCAN+rVV10 points that relax a cluster, with the search for lower states (first steps chosen on PET-MAD-S v1.6.0, corrected to them), in the DFT code (74 atoms): 310 s on 16 vCPUs (AMD EPYC).", "r²SCAN+rVV10 points that relax a cluster, with the search for lower states, in the DFT code (74 atoms): 398 s on 16 vCPUs (AMD EPYC).", "search for a cluster's structures at the lone adatom's depth, on the learned potential PET-MAD-S v1.6.0 (74 atoms): 77 s on 16 vCPUs (Intel Xeon).", "search for a cluster's structures at the lone adatom's depth, on the learned potential PET-OMat-S v1.0.0 (74 atoms): 59 s on 16 vCPUs (Intel Xeon).", "r²SCAN+rVV10 points that relax a cluster (first steps chosen on PET-OMat-S v1.0.0, corrected to them), in the DFT code, 2 runs (73 to 74 atoms): 52 to 119 s each on 8 vCPUs (AMD EPYC).", "r²SCAN+rVV10 points that relax a cluster, with the search for lower states (first steps chosen on PET-OMat-S v1.0.0, corrected to them), in the DFT code, 2 runs (73 to 74 atoms): 222 to 484 s each on 16 vCPUs (AMD EPYC, Intel Xeon).", "PBEsol points that relax a cluster, with the search for lower states (first steps chosen on PET-OMat-S v1.0.0, corrected to them), in the DFT code, 2 runs (73 to 74 atoms): 84 to 540 s each on 16 vCPUs (AMD EPYC, Intel Xeon).", "rev-vdW-DF2 points that relax a cluster, with the search for lower states (first steps chosen on PET-OMat-S v1.0.0, corrected to them), in the DFT code, 2 runs (73 to 74 atoms): 119 to 235 s each on 16 vCPUs (AMD EPYC).", "HSE06+D3(BJ) single point of a cluster on its slab, with the search for lower states, in the DFT code (74 atoms): 1,053 s on 32 vCPUs (AMD EPYC).", "r²SCAN+rVV10 single points of a cluster lifted off its slab, with the search for lower states, in the DFT code (2 atoms): 463 s on 8 vCPUs (Intel Xeon).", "r²SCAN+rVV10 relaxation of a clean slab (72 atoms): 62 s on 16 vCPUs (AMD EPYC).", "test of whether clusters break a slab's bonds, on the learned potential PET-MAD-S v1.6.0 (76 atoms): 242 s on 4 vCPUs (AMD EPYC).", "test of whether clusters break a slab's bonds, on the learned potential PET-OMat-S v1.0.0 (76 atoms): 156 s on 4 vCPUs (AMD EPYC).", "drawing of a cluster's random starts, 5 runs (73 to 75 atoms): 2 s each on 4 vCPUs (AMD EPYC).", "PBEsol relaxation of a clean slab, 2 runs (72 atoms): 11 to 63 s each on 16 vCPUs (AMD EPYC).", "rev-vdW-DF2 relaxation of a clean slab, 2 runs (72 atoms): 18 to 55 s each on 16 vCPUs (AMD EPYC).", "HSE06+D3(BJ) single point of a cluster on its slab, with the search for lower states, in the DFT code (73 atoms): 41 s on one H200.", "r²SCAN+rVV10 single point of a clean slab, with the search for lower states, in the DFT code (72 atoms): 60 s on 16 vCPUs (AMD EPYC).", "r²SCAN+rVV10 states of a free atom in the DFT code (1 atoms): 152 s on 8 vCPUs (AMD EPYC).", "r²SCAN+rVV10 relaxation of a bulk metal in the DFT code, 2 runs (1 to 2 atoms): 13 to 14 s each on 8 vCPUs (AMD EPYC).", "r²SCAN+rVV10 single point of a clean slab, for its band edges, in the DFT code (72 atoms): 10 s on one H200.", "PBEsol single point of a clean slab, with the search for lower states, in the DFT code (72 atoms): 51 s on 16 vCPUs (AMD EPYC).", "PBEsol states of a free atom in the DFT code (1 atoms): 52 s on 8 vCPUs (AMD EPYC).", "PBEsol relaxation of a bulk metal in the DFT code, 2 runs (1 to 2 atoms): 7 to 13 s each on 8 vCPUs (AMD EPYC).", "rev-vdW-DF2 single point of a clean slab, with the search for lower states, in the DFT code (72 atoms): 53 s on 16 vCPUs (AMD EPYC).", "rev-vdW-DF2 states of a free atom in the DFT code (1 atoms): 67 s on 8 vCPUs (AMD EPYC).", "rev-vdW-DF2 relaxation of a bulk metal in the DFT code, 2 runs (1 to 2 atoms): 10 to 15 s each on 8 vCPUs (AMD EPYC).", "HSE06+D3(BJ) single point of a clean slab, with the search for lower states, in the DFT code (72 atoms): 27 s on one H200.", "HSE06+D3(BJ) states of a free atom in the DFT code (1 atoms): 136 s on 8 vCPUs (AMD EPYC).", "HSE06+D3(BJ) single point of a clean slab, for its band edges, in the DFT code (72 atoms): 11 s on one H100."]}